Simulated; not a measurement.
{"series": "Pairs of vanadium on a site of Si with a defect between the sites in 4H-SiC, at the charge +1", "what_changes": "the partner", "about": "These values are gathered from the members' own records, and the series may have further members that aren't given here. A pair of members is compared in the methods that have both. The methods disagree on it if two put it in opposite orders, each by more than any stated margin, and it's otherwise too close to tell if one is within that margin. Signs are counted likewise. A percentage is null where the mean size is within the margin. Agreement between methods doesn't show that they're right.", "quantities": [{"quantity": "the relaxation volume with the Fermi level tied to the conduction band's edge, in Å³", "methods_and_checks": ["Plane-wave PAW DFT, from supercells' stresses, with each method on its own lattice. Against measurements, and as a share of their mean size, HSE06 missed the volumes of 12 dopants in Si, Ge, GaAs and diamond by 20% on average, the pressure shifts of 16 levels in Si, Ge, GaAs and InP by 19%, and the traceless dipoles of 6 defects in Si and diamond by 26%, with every clear sign right. Most of those levels' shifts are largely the band's own. No other host was checked, and so no oxide or nitride."], "members": [{"member": "an interstitial C", "HSE06": 12.7, "DD-r²SCAN": 13.1, "r²SCAN": 13.1}, {"member": "an interstitial H", "HSE06": 7.5, "DD-r²SCAN": 7.7, "r²SCAN": 7.7}], "agreement": {"margin": 0.7, "all methods": {"on_each_member's_sign": {"agree": 2, "disagree": 0}, "on_each_pair's_order": {"agree": 1, "disagree": 0}}, "DD-r²SCAN against HSE06": {"on_each_member's_sign": {"agree": 2, "disagree": 0}, "on_each_pair's_order": {"agree": 1, "disagree": 0}, "mean_difference": 0.3, "mean_absolute_difference_as_percent_of_the_mean_size": 3.0, "mean_absolute_difference_in_changes_between_members_as_percent_of_their_mean_size": 3.8}, "r²SCAN against HSE06": {"on_each_member's_sign": {"agree": 2, "disagree": 0}, "on_each_pair's_order": {"agree": 1, "disagree": 0}, "mean_difference": 0.3, "mean_absolute_difference_as_percent_of_the_mean_size": 3.0, "mean_absolute_difference_in_changes_between_members_as_percent_of_their_mean_size": 3.8}}}]}